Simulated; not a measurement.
{"material": "amorphous Sr₄₉Si₄₁Y₁₀ oxide", "family": "silicate, aluminate and oxynitride glasses", "design": {"Al": 0, "Mg": 0, "Sr": 49, "La": 0, "Y": 10, "Sc": 0, "Ta": 0, "Ti": 0, "nitrogen": 0}, "nominal_atomic_percent": {"Sr": 19.92, "Si": 16.67, "Y": 4.07, "O": 59.35}, "method": "One small cell of this glass, which a learned potential quenched from the melt. r²SCAN in the DFT code relaxed the atoms without spin, in a cell whose volume the potential had set, and HSE06 was run on the result. A gap lies between a cell's highest filled and lowest empty levels at Γ, so tail and defect states count. The formation energy is from the elements' crystals and O₂ and N₂ molecules, with no correction. The quench is many orders of magnitude faster than any real melt's, and the glass has no hydrogen or pores, so a deposited film may be denser or lighter. This composition may crystallise or unmix when it is really melted.", "check_against_measurements": "None of these values has been checked against measurements.", "atoms_in_the_cell": {"O": 47, "Si": 14, "Sr": 16, "Y": 2}, "shows_crystalline_order": false, "formation_energy_ev_per_atom": -3.221, "r2scan_gap_ev": 4.468, "hse06_gap_ev": 5.504, "relaxation": {"converged": true, "steps": 12, "energy_change_ev": -0.115, "largest_force_left_ev_per_angstrom": 0.047}, "structure_from_the_learned_potential": {"cubic_cell_side_angstrom": 10.649, "positions_angstrom": {"O": [[3.956, 8.629, 0.559], [0.505, 10.285, 7.366], [7.387, 7.067, 10.254], [9.333, 0.948, 3.192], [8.802, 3.4, 7.47], [4.35, 4.156, 7.95], [2.099, 10.355, 10.45], [9.418, 6.231, 7.876], [1.898, 6.197, 4.622], [6.918, 9.679, 9.017], [1.901, 1.51, 5.963], [3.674, 8.061, 6.228], [3.446, 3.486, 0.727], [6.337, 5.862, 7.756], [1.659, 7.352, 2.299], [9.348, 8.581, 6.155], [4.708, 9.995, 7.573], [4.76, 9.907, 4.767], [6.341, 8.301, 6.27], [7.387, 7.85, 3.028], [4.211, 6.466, 9.32], [7.987, 3.275, 5.011], [6.879, 0.586, 6.76], [0.799, 2.89, 0.987], [5.289, 3.546, 4.981], [8.64, 1.62, 0.671], [6.682, 3.188, 2.706], [6.064, 4.663, 10.043], [4.387, 0.584, 0.855], [0.761, 1.998, 8.385], [9.934, 1.49, 6.057], [8.483, 4.854, 0.549], [6.909, 5.483, 4.154], [2.512, 2.383, 3.071], [0.898, 7.77, 7.413], [6.176, 5.955, 1.599], [6.956, 0.262, 2.284], [1.07, 9.148, 5.033], [9.729, 8.411, 9.25], [5.61, 1.428, 8.919], [9.132, 9.736, 1.225], [0.706, 6.361, 9.748], [10.253, 5.843, 3.072], [2.76, 10.03, 2.535], [1.982, 4.768, 2.454], [10.484, 3.951, 5.355], [4.781, 6.96, 3.502]], "Si": [[0.26, 8.95, 6.407], [9.336, 3.039, 6.011], [0.685, 1.237, 6.96], [6.651, 3.812, 4.155], [4.924, 9.117, 6.17], [8.532, 0.472, 1.854], [7.115, 5.63, 0.263], [3.242, 10.055, 0.954], [1.208, 6.043, 3.153], [10.544, 7.156, 8.608], [2.19, 3.272, 1.73], [6.117, 0.112, 8.104], [5.158, 5.311, 8.763], [6.329, 6.665, 3.088]], "Sr": [[10.146, 4.064, 9.385], [9.379, 3.43, 2.371], [6.427, 2.992, 7.211], [0.966, 0.601, 3.742], [2.999, 8.443, 8.759], [4.883, 6.003, 5.841], [2.329, 3.732, 5.156], [6.248, 2.285, 0.492], [9.827, 7.402, 1.069], [4.693, 1.165, 3.274], [3.584, 6.187, 0.989], [7.7, 9.943, 4.752], [9.349, 6.161, 5.311], [3.162, 1.969, 9.475], [10.327, 0.097, 9.923], [6.395, 9.081, 0.752]], "Y": [[7.681, 7.747, 8.123], [2.919, 8.322, 4.031]]}}, "structure_relaxed_by_dft": {"cubic_cell_side_angstrom": 10.649, "positions_angstrom": {"O": [[3.923, 8.614, 0.558], [0.545, 10.321, 7.4], [7.415, 7.093, 10.268], [9.316, 1.002, 3.176], [8.884, 3.538, 7.319], [4.423, 4.165, 7.984], [2.092, 10.376, 10.466], [9.478, 6.239, 7.934], [1.715, 6.168, 4.669], [6.883, 9.677, 9.005], [1.871, 1.568, 5.967], [3.66, 8.004, 6.239], [3.396, 3.493, 0.673], [6.394, 5.89, 7.782], [1.745, 7.325, 2.32], [9.343, 8.621, 6.22], [4.658, 9.981, 7.591], [4.72, 9.857, 4.789], [6.308, 8.306, 6.305], [7.329, 7.868, 3.036], [4.285, 6.48, 9.352], [7.892, 3.104, 4.969], [6.831, 0.571, 6.743], [0.757, 2.958, 0.988], [5.248, 3.579, 5.022], [8.58, 1.626, 0.67], [6.558, 3.153, 2.702], [6.141, 4.651, 10.037], [4.394, 0.555, 0.86], [0.737, 2.05, 8.387], [9.899, 1.457, 6.085], [8.531, 4.901, 0.558], [6.922, 5.436, 4.133], [2.512, 2.332, 2.998], [0.897, 7.784, 7.405], [6.189, 5.944, 1.594], [6.94, 0.247, 2.31], [1.042, 9.156, 5.05], [9.762, 8.45, 9.275], [5.599, 1.426, 8.911], [9.14, 9.768, 1.258], [0.789, 6.427, 9.761], [10.258, 5.873, 2.981], [2.761, 10.016, 2.544], [2.029, 4.749, 2.516], [10.432, 3.801, 5.049], [4.774, 6.912, 3.517]], "Si": [[0.257, 8.998, 6.449], [9.311, 2.989, 5.882], [0.661, 1.273, 6.97], [6.597, 3.776, 4.148], [4.878, 9.089, 6.201], [8.503, 0.494, 1.866], [7.147, 5.646, 0.268], [3.235, 10.044, 0.955], [1.202, 6.035, 3.126], [10.577, 7.197, 8.648], [2.169, 3.277, 1.703], [6.082, 0.106, 8.093], [5.22, 5.324, 8.782], [6.328, 6.64, 3.094]], "Sr": [[10.163, 4.104, 9.379], [9.37, 3.469, 2.399], [6.479, 2.978, 7.216], [0.927, 0.602, 3.731], [2.982, 8.402, 8.816], [4.962, 6.011, 5.88], [2.372, 3.7, 5.029], [6.195, 2.277, 0.497], [9.786, 7.45, 1.073], [4.689, 1.101, 3.273], [3.619, 6.152, 1.007], [7.667, 9.91, 4.754], [9.768, 6.16, 5.423], [3.159, 1.954, 9.432], [10.319, 0.145, 9.947], [6.367, 9.086, 0.754]], "Y": [[7.706, 7.777, 8.113], [2.913, 8.319, 4.047]]}}, "run_times": ["a learned potential's quench at 7 K/ps in LAMMPS, 4 melts to a run, 4 runs (401 atoms): 2,297 to 4,951 s each on 4 vCPUs (AMD EPYC, Intel Xeon).", "a learned potential's quench of 6 small cells in LAMMPS (81 atoms): 337 s on 4 vCPUs (AMD EPYC).", "r²SCAN relaxation, 6 runs (79 to 81 atoms): 30 to 69 s each on 16 vCPUs (AMD EPYC, Intel Xeon).", "r²SCAN single point, 6 runs (79 to 81 atoms): 7 to 24 s each on 16 vCPUs (AMD EPYC, Intel Xeon).", "HSE06 single point, 6 runs (79 to 81 atoms): 25 to 35 s each on 16 vCPUs (Intel Xeon)."]}